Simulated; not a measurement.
{"series": "The (111) films of TiSi2 (C54) with both faces ending in Si that, as cut, lies 0.28 Å above the next layer, of Si, with O on the upper face", "what_changes": "the thickness", "about": "These values are gathered from the members' own records, and the series may have further members that aren't given here. A pair of members is compared in the methods that have both. The methods disagree on it if two put it in opposite orders, each by more than any stated margin, and it's otherwise too close to tell if one is within that margin. Signs are counted likewise. A percentage is null where the mean size is within the margin. Agreement between methods doesn't show that they're right.", "quantities": [{"quantity": "the ballistic conductance per area along [1-10], in 1/(fΩ m²)", "methods_and_checks": ["Plane-wave DFT in VASP, for perfect, free-standing cuts through the crystal, relaxed in r²SCAN, and scaled to each other method's lattice. The cover has one atom in each repeat of the bare film, or 4.4 per nm². It's perfectly ordered, so it changes the bands but scatters nothing. Its atoms lie 4.8 Å apart, in rows that are 4.7 Å apart and run at 0° to [1-10] and 76° to [10-1]. Sizes are nominal. The ballistic conductance counts the open channels at 300 K, and isn't a resistivity. It hasn't been checked against measurements."], "members": [{"member": "0.87 nm, of Ti4OSi10", "note": "An atom moved by 0.7 Å from the bare film, so this has partly rebuilt itself, and may no longer have the named faces or the crystal's packing. Of the bare film. An atom moved by 0.7 Å from the ideal cut, so this has partly rebuilt itself, and may no longer have the named faces or the crystal's packing.", "r²SCAN": 0.391, "PBEsol": 0.392, "RPBE": 0.383}, {"member": "1.24 nm, of Ti6OSi14", "note": "An atom moved by 0.7 Å from the bare film, so this has partly rebuilt itself, and may no longer have the named faces or the crystal's packing. Of the bare film. An atom moved by 0.7 Å from the ideal cut, so this has partly rebuilt itself, and may no longer have the named faces or the crystal's packing.", "r²SCAN": 0.426, "PBEsol": 0.429, "RPBE": 0.417}], "agreement": {"margin": 0.02, "all methods": {"on_each_member's_sign": {"agree": 2, "disagree": 0}, "on_each_pair's_order": {"agree": 1, "disagree": 0}}, "PBEsol against r²SCAN": {"on_each_member's_sign": {"agree": 2, "disagree": 0}, "on_each_pair's_order": {"agree": 1, "disagree": 0}, "mean_difference": 0.002, "mean_absolute_difference_as_percent_of_the_mean_size": 0.5, "mean_absolute_difference_in_changes_between_members_as_percent_of_their_mean_size": 5.7}, "RPBE against r²SCAN": {"on_each_member's_sign": {"agree": 2, "disagree": 0}, "on_each_pair's_order": {"agree": 1, "disagree": 0}, "mean_difference": -0.0085, "mean_absolute_difference_as_percent_of_the_mean_size": 2.1, "mean_absolute_difference_in_changes_between_members_as_percent_of_their_mean_size": 2.9}}}, {"quantity": "the ballistic conductance per area along [10-1], in 1/(fΩ m²)", "methods_and_checks": ["Plane-wave DFT in VASP, for perfect, free-standing cuts through the crystal, relaxed in r²SCAN, and scaled to each other method's lattice. The cover has one atom in each repeat of the bare film, or 4.4 per nm². It's perfectly ordered, so it changes the bands but scatters nothing. Its atoms lie 4.8 Å apart, in rows that are 4.7 Å apart and run at 0° to [1-10] and 76° to [10-1]. Sizes are nominal. The ballistic conductance counts the open channels at 300 K, and isn't a resistivity. It hasn't been checked against measurements."], "members": [{"member": "0.87 nm, of Ti4OSi10", "note": "An atom moved by 0.7 Å from the bare film, so this has partly rebuilt itself, and may no longer have the named faces or the crystal's packing. Of the bare film. An atom moved by 0.7 Å from the ideal cut, so this has partly rebuilt itself, and may no longer have the named faces or the crystal's packing.", "r²SCAN": 0.354, "PBEsol": 0.358, "RPBE": 0.352}, {"member": "1.24 nm, of Ti6OSi14", "note": "An atom moved by 0.7 Å from the bare film, so this has partly rebuilt itself, and may no longer have the named faces or the crystal's packing. Of the bare film. An atom moved by 0.7 Å from the ideal cut, so this has partly rebuilt itself, and may no longer have the named faces or the crystal's packing.", "r²SCAN": 0.357, "PBEsol": 0.359, "RPBE": 0.355}], "agreement": {"margin": 0.02, "all methods": {"on_each_member's_sign": {"agree": 2, "disagree": 0}, "on_each_pair's_order": {"agree": 0, "disagree": 0, "too_close_to_tell": 1}}, "PBEsol against r²SCAN": {"on_each_member's_sign": {"agree": 2, "disagree": 0}, "on_each_pair's_order": {"agree": 0, "disagree": 0, "too_close_to_tell": 1}, "mean_difference": 0.003, "mean_absolute_difference_as_percent_of_the_mean_size": 0.8, "mean_absolute_difference_in_changes_between_members_as_percent_of_their_mean_size": null}, "RPBE against r²SCAN": {"on_each_member's_sign": {"agree": 2, "disagree": 0}, "on_each_pair's_order": {"agree": 0, "disagree": 0, "too_close_to_tell": 1}, "mean_difference": -0.002, "mean_absolute_difference_as_percent_of_the_mean_size": 0.6, "mean_absolute_difference_in_changes_between_members_as_percent_of_their_mean_size": null}}}, {"quantity": "the adsorption energy over half a molecule, in eV", "methods_and_checks": ["Plane-wave DFT in VASP, for perfect, free-standing cuts through the crystal, relaxed in r²SCAN, and scaled to each other method's lattice. The cover has one atom in each repeat of the bare film, or 4.4 per nm². It's perfectly ordered, so it changes the bands but scatters nothing. Its atoms lie 4.8 Å apart, in rows that are 4.7 Å apart and run at 0° to [1-10] and 76° to [10-1]. Sizes are nominal. The ballistic conductance counts the open channels at 300 K, and isn't a resistivity. It hasn't been checked against measurements."], "members": [{"member": "0.87 nm, of Ti4OSi10", "note": "An atom moved by 0.7 Å from the bare film, so this has partly rebuilt itself, and may no longer have the named faces or the crystal's packing. Of the bare film. An atom moved by 0.7 Å from the ideal cut, so this has partly rebuilt itself, and may no longer have the named faces or the crystal's packing.", "r²SCAN": -3.88, "PBEsol": -3.86, "RPBE": -3.43}, {"member": "1.24 nm, of Ti6OSi14", "note": "An atom moved by 0.7 Å from the bare film, so this has partly rebuilt itself, and may no longer have the named faces or the crystal's packing. Of the bare film. An atom moved by 0.7 Å from the ideal cut, so this has partly rebuilt itself, and may no longer have the named faces or the crystal's packing.", "r²SCAN": -3.85, "PBEsol": -3.85, "RPBE": -3.4}], "agreement": {"margin": 0.03, "all methods": {"on_each_member's_sign": {"agree": 2, "disagree": 0}, "on_each_pair's_order": {"agree": 0, "disagree": 0, "too_close_to_tell": 1}}, "PBEsol against r²SCAN": {"on_each_member's_sign": {"agree": 2, "disagree": 0}, "on_each_pair's_order": {"agree": 0, "disagree": 0, "too_close_to_tell": 1}, "mean_difference": 0.01, "mean_absolute_difference_as_percent_of_the_mean_size": 0.3, "mean_absolute_difference_in_changes_between_members_as_percent_of_their_mean_size": null}, "RPBE against r²SCAN": {"on_each_member's_sign": {"agree": 2, "disagree": 0}, "on_each_pair's_order": {"agree": 0, "disagree": 0, "too_close_to_tell": 1}, "mean_difference": 0.45, "mean_absolute_difference_as_percent_of_the_mean_size": 11.6, "mean_absolute_difference_in_changes_between_members_as_percent_of_their_mean_size": null}}}]}